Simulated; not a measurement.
{"material": "Fd-3m Si(100) on P-4m2 InGaP₂(100) [zincblende (110)]", "family": "junctions of semiconductors and insulators", "design": {"substrate": "InGaP2", "film": "Si", "fit": 1}, "method": "One abrupt interface between two stoichiometric slabs in vacuum, at 0 K, with the film strained to the substrate. Indices are on the axes of each space group's standard setting. Each crystal was relaxed beforehand in r²SCAN+rVV10 in VASP. The learned potential PET-MAD ranked its faces and endings, and with D3 chose the arrangement, and but for magnetic metals and some other magnets set the film's thinning and inner displacements and each slab's far face, which DFT holds as they are. r²SCAN+rVV10 in our DFT code (PAW, 480 eV, dipole correction) relaxed up to 6 Å on each side of the interface, and the same atoms of each slab alone, for up to three pairs of endings. The values are those of the pair with the highest work of separation less the cost of its two cuts, which is the potential's less what the bare slabs gain in DFT. Band edges are those of the unstrained bulk crystals in HSE06, plus any spin–orbit shift from r²SCAN in VASP, lined up by the atoms' potentials in each slab's middle, and followed to the interface along any field there.", "check_against_measurements": {"summary": "The valence offsets were compared with published measurements on 103 pairs, whatever face was measured, and the conduction offsets on 40, many of them derived from measured gaps. They were 0.91 and 0.93 eV off (root mean square). Half of the valence offsets were within 0.38 eV, but 19 missed by over 1 eV, and the worst by 3.9 eV. Sorted afterwards, those with a face that is said to be made neutral by a partly filled plane, or with a warning of a field, did no better than predicting no change, and those with a gap of over 6 eV were about 1.2 eV off. The work and the dipole are unchecked. About a fifth of the library was added after this comparison: most of its magnets, ordered alloys and semimetals, every crystal of over 24 atoms, and those with Pr, Nd or a noble gas.", "properties": {"valence offset": {"bar": "missed, with a mean error in a change of 0.92 eV, against a bar of 0.35 and 1.76 for predicting no change", "least_change_taken_as_resolved": "0.95 eV"}, "conduction offset": {"bar": "missed, with a mean error in a change of 0.70 eV, against a bar of 0.35 and 1.42 for predicting no change", "least_change_taken_as_resolved": "0.95 eV"}}}, "known_limit": "Our DFT code often warns that a k-mesh, which is shifted off Γ, lacks the crystal's symmetry. For 107 bulk crystals with that warning, the HSE06 gaps were within 0.1 eV of VASP's. Its effect on the slabs is untested.", "warnings": ["Under this face, InGaP₂'s ordered cell has planes with unlike shares of In and Ga, where a random alloy's are alike. So its bare levels and the values belong to this ordering and ending, and needn't be the alloy's.", "InGaP₂ is a small ordered cell, which stands for a crystal whose mixed atoms are usually disordered. Its gap and band edges may differ from a random one's by a few tenths of an eV.", "Nothing tests how far the two crystals would react in time, or whether this interface could be grown. Other faces, endings or oxygen contents can give very different values."], "caution": "Some of these results are doubtful; see the notes after them.", "substrate": {"formula": "InGaP2", "space_group": "P-4m2", "lattice_lengths_A": [3.985, 3.985, 5.709], "face": "(100)", "cells_in_the_ending": 1, "outer_planes_before_relaxing": "GaP, InP at 2.0 Å", "on_the_relaxed_bare_face": "each element's outermost atom lies at a depth of 0.0 Å for P, 0.7 Å for Ga and 2.1 Å for In", "hse06_gap_eV": 1.78, "r2scan_rvv10_gap_without_spin_orbit_coupling_eV": 1.39, "spin_orbit_coupling_included": true, "bare_ionisation_energy_eV": 5.76, "bare_electron_affinity_eV": 3.98}, "film": {"formula": "Si", "space_group": "Fd-3m", "lattice_lengths_A": [5.431, 5.431, 5.431], "face": "(100)", "cells_in_the_ending": 1, "outer_planes_before_relaxing": "Si, Si at 1.4 Å, Si at 2.7 Å", "note": "The lattice lengths are the unstrained crystal's, and the bare levels the strained film's.", "hse06_gap_eV": 1.12, "r2scan_rvv10_gap_without_spin_orbit_coupling_eV": 0.72, "spin_orbit_coupling_included": false, "bare_ionisation_energy_eV": 5.57, "bare_electron_affinity_eV": 4.45}, "fit": "3 cells of Si(100) on 2 of InGaP₂(100), with [011] along [010], in 45.5 Å² and 105 atoms; the film is strained by +3.8% and −0.9% in the plane and −1.2% along its normal", "values": {"valence_offset_eV": 0.37, "conduction_offset_eV": -0.29, "work_of_separation_J_per_m2": 2.15, "shortest_distance_across_A": 2.27, "interface_dipole_eV": 0.18, "alignment": "straddling (type I), with the lower conduction edge in Si and the higher valence edge in Si"}, "standard_errors": {}, "definitions": {"valence_offset_eV": "The film's valence edge less the substrate's.", "conduction_offset_eV": "The film's conduction edge less the substrate's.", "work_of_separation_J_per_m2": "The energy to part the interface into two relaxed slabs, with the film still strained.", "shortest_distance_across_A": "The shortest distance between an atom of the substrate and one of the film.", "interface_dipole_eV": "How far joining raises the film's levels against the substrate's, from where a common vacuum level puts them."}, "search": ["the learned potential PET-MAD, with D3's dispersion, relaxed 32 placings of 2 pairs of endings, and has a work of separation of 2.08 J/m² for this one", "InGaP₂ ends, before relaxing and in one cell of its face, in GaP, InP at 2.0 Å", "Si ends, before relaxing and in one cell of its face, in Si, Si at 1.4 Å, Si at 2.7 Å", "InGaP₂'s indices are on its ordered cell's axes, and its (100) is the (110) face of its parent zincblende", "the far face of Si, away from the interface, is capped with hydrogen, which the count of atoms includes"], "other_endings": ["in the same DFT with InGaP₂ ending in InP, GaP at 2.0 Å, which ranks 0.24 J/m² behind: valence offset +0.16 eV, conduction offset −0.51 eV, dipole +0.30 eV and work of separation 1.91 J/m², with a bare ionisation energy of 5.42 eV for InGaP₂ and Si–P nearest across (its joined cell's furthest atom, of In, moved 0.61 Å; less sure, for next to no gap in the joined cell and states deep in a bare slab's gap)"], "bonding": "shortest distance across 2.27 Å (Si–P, the film's atom first); contacts within 1.17 times their covalent radii and 0.7 Å of both atoms' shortest: Si–P 6.6 per nm² at 2.27–2.46 Å, Si–Ga 6.6 per nm² at 2.35–2.41 Å", "structure": {"cell_A": [[3.985, 0.0, 0.0], [0.0, 11.418, 0.0], [0.0, 0.0, 60.48]], "symbols": "In P Ga P In P Ga P In P Ga P In P Ga P In P Ga P In P Ga P In P Ga P In P Ga P In P Ga P In P Ga P In P Ga P In P Ga P Si Si Si Si Si Si Si Si Si Si Si Si Si Si Si Si Si H H Si Si Si Si Si Si Si Si Si Si Si Si Si Si Si Si Si H H Si Si Si Si Si Si Si Si Si Si Si Si Si Si Si Si Si H H", "substrate_atoms": 48, "positions_from_the_learned_potential_A": [[3.98, 11.01, 7.59], [1.99, 3.95, 7.03], [1.99, 2.84, 9.14], [0.0, 1.53, 9.17], [0.0, 11.41, 11.2], [1.99, 4.13, 11.17], [1.99, 2.85, 13.17], [0.0, 1.55, 13.17], [0.0, 0.0, 15.16], [1.99, 4.16, 15.16], [1.99, 2.85, 17.15], [0.0, 1.55, 17.15], [0.0, 0.0, 19.14], [1.99, 4.16, 19.14], [1.99, 2.85, 21.14], [0.0, 1.55, 21.14], [0.0, 0.0, 23.13], [1.99, 4.16, 23.13], [1.89, 2.84, 25.05], [3.92, 1.54, 25.12], [0.34, 11.35, 27.04], [1.68, 4.23, 26.95], [1.84, 2.73, 28.68], [3.69, 1.46, 28.98], [3.98, 5.31, 7.59], [1.99, 9.66, 7.03], [1.99, 8.55, 9.14], [0.0, 7.24, 9.17], [0.0, 5.7, 11.2], [1.99, 9.84, 11.17], [1.99, 8.56, 13.17], [0.0, 7.26, 13.17], [0.0, 5.71, 15.16], [1.99, 9.87, 15.16], [1.99, 8.56, 17.15], [0.0, 7.26, 17.15], [0.0, 5.71, 19.14], [1.99, 9.87, 19.14], [1.99, 8.56, 21.14], [0.0, 7.26, 21.14], [0.0, 5.71, 23.13], [1.99, 9.87, 23.13], [2.08, 8.57, 25.12], [0.06, 7.26, 25.18], [3.64, 5.75, 27.18], [2.32, 9.82, 27.12], [2.71, 9.21, 29.43], [2.87, 6.74, 29.49], [0.79, 6.41, 52.06], [2.78, 6.1, 50.82], [2.78, 8.0, 49.45], [0.79, 8.02, 48.14], [0.79, 6.12, 46.77], [2.78, 6.12, 45.46], [2.78, 8.02, 44.09], [0.79, 8.02, 42.78], [0.79, 6.12, 41.4], [2.78, 6.12, 40.09], [2.78, 8.02, 38.72], [0.79, 8.02, 37.41], [0.79, 6.12, 36.04], [2.76, 6.11, 34.75], [2.81, 8.03, 33.43], [0.82, 8.1, 32.15], [0.81, 6.28, 30.7], [0.79, 5.89, 53.45], [0.78, 7.89, 52.25], [0.79, 2.61, 52.06], [2.78, 2.29, 50.82], [2.78, 4.2, 49.45], [0.79, 4.22, 48.14], [0.79, 2.31, 46.77], [2.78, 2.31, 45.46], [2.78, 4.21, 44.09], [0.79, 4.21, 42.78], [0.79, 2.31, 41.4], [2.78, 2.31, 40.09], [2.78, 4.21, 38.72], [0.79, 4.21, 37.41], [0.79, 2.31, 36.04], [2.78, 2.31, 34.69], [2.64, 4.25, 33.31], [0.61, 4.28, 31.96], [0.84, 2.29, 30.76], [0.79, 2.09, 53.45], [0.78, 4.08, 52.25], [0.79, 10.22, 52.06], [2.78, 9.9, 50.82], [2.78, 0.39, 49.45], [0.79, 0.41, 48.14], [0.79, 9.92, 46.77], [2.78, 9.92, 45.46], [2.78, 0.41, 44.09], [0.79, 0.41, 42.78], [0.79, 9.92, 41.4], [2.78, 9.92, 40.09], [2.78, 0.41, 38.72], [0.79, 0.41, 37.41], [0.79, 9.92, 36.04], [2.8, 9.94, 34.75], [2.91, 0.38, 33.33], [0.95, 0.33, 32.0], [0.74, 9.84, 30.62], [0.79, 9.7, 53.45], [0.78, 0.28, 52.25]], "relaxed_positions_A": [[3.98, 11.01, 7.59], [1.99, 3.95, 7.03], [1.99, 2.84, 9.14], [0.0, 1.53, 9.17], [0.0, 11.41, 11.2], [1.99, 4.13, 11.17], [1.99, 2.85, 13.17], [0.0, 1.55, 13.17], [0.0, 0.0, 15.16], [1.99, 4.16, 15.16], [1.99, 2.85, 17.15], [0.0, 1.55, 17.15], [0.0, 0.0, 19.14], [1.99, 4.16, 19.14], [1.99, 2.85, 21.14], [0.0, 1.55, 21.14], [0.0, 0.0, 23.13], [1.99, 4.16, 23.13], [1.89, 2.84, 25.07], [3.91, 1.54, 25.12], [0.36, 11.36, 27.04], [1.66, 4.23, 26.97], [1.89, 2.75, 28.7], [3.75, 1.47, 28.96], [3.98, 5.31, 7.59], [1.99, 9.66, 7.03], [1.99, 8.55, 9.14], [0.0, 7.24, 9.17], [0.0, 5.7, 11.2], [1.99, 9.84, 11.17], [1.99, 8.56, 13.17], [0.0, 7.26, 13.17], [0.0, 5.71, 15.16], [1.99, 9.87, 15.16], [1.99, 8.56, 17.15], [0.0, 7.26, 17.15], [0.0, 5.71, 19.14], [1.99, 9.87, 19.14], [1.99, 8.56, 21.14], [0.0, 7.26, 21.14], [0.0, 5.71, 23.13], [1.99, 9.87, 23.13], [2.09, 8.56, 25.13], [0.06, 7.25, 25.17], [3.62, 5.76, 27.18], [2.33, 9.83, 27.12], [2.73, 9.23, 29.44], [2.88, 6.76, 29.49], [0.78, 6.41, 52.1], [2.77, 6.09, 50.86], [2.78, 8.0, 49.49], [0.78, 8.02, 48.18], [0.78, 6.11, 46.81], [2.78, 6.11, 45.5], [2.78, 8.02, 44.12], [0.79, 8.02, 42.81], [0.78, 6.11, 41.44], [2.78, 6.11, 40.13], [2.78, 8.02, 38.76], [0.79, 8.02, 37.45], [0.78, 6.11, 36.07], [2.76, 6.1, 34.77], [2.81, 8.02, 33.44], [0.82, 8.1, 32.16], [0.81, 6.25, 30.73], [0.79, 5.89, 53.49], [0.78, 7.88, 52.29], [0.78, 2.6, 52.1], [2.77, 2.28, 50.86], [2.78, 4.19, 49.49], [0.78, 4.21, 48.18], [0.78, 2.31, 46.81], [2.78, 2.31, 45.5], [2.78, 4.21, 44.12], [0.79, 4.21, 42.81], [0.78, 2.31, 41.44], [2.78, 2.31, 40.13], [2.78, 4.21, 38.76], [0.79, 4.21, 37.45], [0.78, 2.31, 36.07], [2.78, 2.31, 34.72], [2.64, 4.24, 33.33], [0.61, 4.24, 31.98], [0.87, 2.28, 30.77], [0.79, 2.08, 53.49], [0.78, 4.08, 52.29], [0.78, 10.21, 52.1], [2.77, 9.9, 50.86], [2.78, 0.38, 49.49], [0.78, 0.4, 48.18], [0.78, 9.92, 46.81], [2.78, 9.92, 45.5], [2.78, 0.4, 44.12], [0.79, 0.4, 42.81], [0.78, 9.92, 41.44], [2.78, 9.92, 40.13], [2.78, 0.4, 38.76], [0.79, 0.4, 37.45], [0.78, 9.92, 36.07], [2.8, 9.93, 34.78], [2.9, 0.37, 33.36], [0.93, 0.32, 32.04], [0.76, 9.86, 30.62], [0.79, 9.69, 53.49], [0.78, 0.27, 52.29]], "largest_force_eV_per_A": 0.014}, "notes_on_the_results": {"warnings": ["Alone, the slab of Si has states deep in its gap, as a face that isn't fully reconstructed does. Its bare levels, the dipole and the work may therefore be far from a real surface's, and so may the line-up where the crystals hardly bond.", "The joined cell has rearranged, moving an atom of P in InGaP₂ by 1.3 Å, and another search could end elsewhere."]}, "run_times": ["structure search with the learned potential PET-MAD and D3 (105 atoms): 333 s on 16 vCPUs (AMD EPYC).", "r²SCAN+rVV10 potentials and edges of a bulk crystal in our DFT code, 2 runs (2 to 4 atoms): 5 s each on 16 vCPUs (AMD EPYC, Intel Xeon).", "HSE06 band edges of a bulk crystal in our DFT code, 2 runs (2 to 4 atoms): 6 to 8 s each on 16 vCPUs (AMD EPYC, Intel Xeon).", "r²SCAN+rVV10 relaxation of a slab in our DFT code, 5 runs (48 to 105 atoms): 32 to 120 s each on 16 vCPUs (AMD EPYC, Intel Xeon).", "r²SCAN+rVV10 single point of a slab in our DFT code, 5 runs (48 to 105 atoms): 14 to 92 s each on 16 vCPUs (AMD EPYC, Intel Xeon)."]}